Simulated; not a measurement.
{"title": "Ordered monolayers of R–C≡CH (R = 1H,1H,2H,2H-perfluorodecyl) on bare Ni(111)", "method": "Plane-wave PAW DFT in VASP 6.6.1, at 0 K with no vibrations. rev-vdW-DF2 relaxed the structures, and r²SCAN+rVV10, optB88-vdW and BEEF-vdW are single points on those. The three vdW-DFs use VASP's recommended PAW datasets at 500 eV, and r²SCAN+rVV10 harder ones at 600 eV. The single points have real-space projectors, a dipole correction and on a metal a finer mesh of k-points than the relaxations. Smearing is Gaussian, of 0.15 eV on a metal and otherwise 0.03, and energies are extrapolated to none. At each density, rigid molecules with extended chains were packed from random starts, the learned potential PET-MAD-S with D3 relaxed and varied the best of those, and DFT relaxed the lowest few. The free molecule is the lowest of up to four conformers, with its chain extended. The face is a ferromagnet, with collinear spins.", "known_errors": "This kind of calculation missed our marks against measured monolayers, each of which was compared at its measured density, or else at the one with the lowest energy per molecule. For 33 layers the change of work function was off by 0.5 to 0.6 eV (69 to 87%, by the functional), mostly too negative, which is about as poor as guessing one value. Only 8 of those were measured from a clean face, and there rev-vdW-DF2 was off by 0.4 eV (56%). The tilts of 22 were off by 23° (109%), mostly too large. The thicknesses of 13 were off by 18%, and the densities of 18 by 19%, both mostly too small. The energies are unchecked. A second, harder search of 55 random layers found a packing over 0.1 eV lower for 3 of them, by up to 0.3 eV (16%). It moved their changes of work function, which depend strongly on the packing, by about 0.14 eV (12%) on average, and by up to 1.6 eV. Finer k-points moved 16 layers' energies by at most 0.02 eV (0.3% on average). The layer is a perfect crystal with at most three molecules in its cell, on a flat face. So small a cell can space the heads unevenly, which overstates a layer's crowding. A real layer has disordered chains, domains and pinholes, and may rebuild the face, as thiolates do on Cu, Ag and Au by binding adatoms. The search started from the stated form of the head, with acidic protons free to move, so another form may be lower. No barrier to forming the layer, or to its falling apart, was calculated. The energies leave out the entropy that a gas loses on binding, and any solvent, so they don't by themselves say which density forms. ", "face": {"name": "bare Ni(111)", "made": "The slab was cut from the bulk crystal, with 4 atomic layers. The lowest 2 are held at the bulk's places. It keeps the lattice constants of r²SCAN+rVV10, and was relaxed again in each layer's own cell."}, "molecule": {"formula": "C₁₂H₅F₁₇", "smiles": "C#CCCC(F)(F)C(F)(F)C(F)(F)C(F)(F)C(F)(F)C(F)(F)C(F)(F)C(F)(F)F", "R": "1H,1H,2H,2H-perfluorodecyl"}, "equation": "R–C≡CH → RCC* + ½ H₂", "notation": "* marks what is on the face, and a negative energy is downhill from the clean face and the gas. A tilt is from the face's normal, and the thickness runs from the clean face's highest atom to each molecule's highest, both other than H, and is averaged over the cell's molecules. The change of work function is that of the vacuum level over the face, against that under the slab. The change of moment is the whole cell's spin less the clean slab's, and is uncertain by about 0.2 μB, a third of a thiolate's.", "layers": [{"molecules_per_nm²": 3.21, "area_per_molecule_Å²": 31.2, "molecules_in_the_cell": 1, "k_points": "7×9, and 5×6 in r²SCAN+rVV10", "energy_of_the_equation_per_molecule_eV": {"rev-vdW-DF2": -2.61, "r²SCAN+rVV10": -2.99, "optB88-vdW": -2.97, "BEEF-vdW": -1.99}, "energy_per_area_in_rev-vdW-DF2_eV_per_nm²": -8.4, "change_of_work_function_eV": {"rev-vdW-DF2": -0.1, "r²SCAN+rVV10": 0.11, "optB88-vdW": -0.06, "BEEF-vdW": 0.06}, "change_of_moment_per_molecule_μB": {"rev-vdW-DF2": -1.3, "r²SCAN+rVV10": -1.4, "optB88-vdW": -1.3, "BEEF-vdW": -1.2}, "work_function_of_the_clean_slab_eV": {"rev-vdW-DF2": 5.38, "r²SCAN+rVV10": 5.02, "optB88-vdW": 5.38, "BEEF-vdW": 5.28}, "tilt_of_each_tail_degrees": [44], "thickness_Å": 12.0, "gauche_bonds_within_the_cell's_tails": 0, "each_molecule's_bonds_to_the_face_Å": ["C–Ni 1.81, C–Ni 1.92, C–Ni 1.92, C–Ni 2.06, C–Ni 2.08, C–Ni 2.09"], "packings_relaxed_with_the_potential": 67, "DFT's_other_packings_above_it_eV_per_molecule": [0.12, 0.12]}, {"molecules_per_nm²": 2.75, "area_per_molecule_Å²": 36.4, "molecules_in_the_cell": 1, "k_points": "7×7, and 5×5 in r²SCAN+rVV10", "energy_of_the_equation_per_molecule_eV": {"rev-vdW-DF2": -2.6, "r²SCAN+rVV10": -2.79, "optB88-vdW": -2.85, "BEEF-vdW": -2.13}, "energy_per_area_in_rev-vdW-DF2_eV_per_nm²": -7.2, "change_of_work_function_eV": {"rev-vdW-DF2": 0.15, "r²SCAN+rVV10": 0.36, "optB88-vdW": 0.2, "BEEF-vdW": 0.31}, "change_of_moment_per_molecule_μB": {"rev-vdW-DF2": -1.4, "r²SCAN+rVV10": -1.4, "optB88-vdW": -1.5, "BEEF-vdW": -1.2}, "work_function_of_the_clean_slab_eV": {"rev-vdW-DF2": 5.36, "r²SCAN+rVV10": 5.01, "optB88-vdW": 5.38, "BEEF-vdW": 5.28}, "tilt_of_each_tail_degrees": [42], "thickness_Å": 12.4, "gauche_bonds_within_the_cell's_tails": 0, "each_molecule's_bonds_to_the_face_Å": ["C–Ni 1.82, C–Ni 1.93, C–Ni 1.93, C–Ni 2.07, C–Ni 2.08, C–Ni 2.09"], "packings_relaxed_with_the_potential": 57, "DFT's_other_packings_above_it_eV_per_molecule": [0.02, 0.08]}, {"molecules_per_nm²": 2.4, "area_per_molecule_Å²": 41.6, "molecules_in_the_cell": 1, "k_points": "7×7, and 5×5 in r²SCAN+rVV10", "energy_of_the_equation_per_molecule_eV": {"rev-vdW-DF2": -2.55, "r²SCAN+rVV10": -2.79, "optB88-vdW": -2.8, "BEEF-vdW": -1.99}, "energy_per_area_in_rev-vdW-DF2_eV_per_nm²": -6.1, "change_of_work_function_eV": {"rev-vdW-DF2": -0.81, "r²SCAN+rVV10": -0.7, "optB88-vdW": -0.79, "BEEF-vdW": -0.67}, "change_of_moment_per_molecule_μB": {"rev-vdW-DF2": -1.4, "r²SCAN+rVV10": -1.2, "optB88-vdW": -1.4, "BEEF-vdW": -1.2}, "work_function_of_the_clean_slab_eV": {"rev-vdW-DF2": 5.37, "r²SCAN+rVV10": 5.01, "optB88-vdW": 5.39, "BEEF-vdW": 5.27}, "tilt_of_each_tail_degrees": [54], "thickness_Å": 10.7, "gauche_bonds_within_the_cell's_tails": 0, "each_molecule's_bonds_to_the_face_Å": ["C–Ni 1.82, C–Ni 1.90, C–Ni 1.93, C–Ni 2.04, C–Ni 2.05, C–Ni 2.13"], "packings_relaxed_with_the_potential": 78, "DFT's_other_packings_above_it_eV_per_molecule": [0.06, 0.08]}], "between_the_densities": {"molecules_per_nm²_with_the_lowest_energy_per_molecule": {"rev-vdW-DF2": 3.21, "r²SCAN+rVV10": 3.21, "optB88-vdW": 3.21, "BEEF-vdW": 2.75}, "one_density_is_within_0.05_eV_of_the_lowest_in_every_method": false, "energy_of_each_added_molecule_eV": {"from 2.40 to 2.75 per nm²": {"rev-vdW-DF2": -3.0, "r²SCAN+rVV10": -2.8, "optB88-vdW": -3.2, "BEEF-vdW": -3.1}, "from 2.75 to 3.21 per nm²": {"rev-vdW-DF2": -2.6, "r²SCAN+rVV10": -4.2, "optB88-vdW": -3.7, "BEEF-vdW": -1.2}}, "note": "An added molecule's energy is a small difference between two layers, which magnifies their errors several times."}, "structure_of_one_layer": {"molecules_per_nm²": 3.21, "cell_Å": [[-1.225, 6.366, 0.0], [-4.901, 0.0, 0.0], [0.0, 0.0, 42.0]], "atoms_Å": ["Ni -4.90 1.41 1.00 held", "Ni -3.68 0.71 3.00 held", "Ni -3.68 6.36 5.01", "Ni -2.50 5.65 7.11", "Ni -1.23 3.54 1.00 held", "Ni -4.90 2.83 3.00 held", "Ni -3.67 2.11 5.01", "Ni -2.39 1.45 7.04", "Ni -2.45 5.66 1.00 held", "Ni -1.23 4.95 3.00 held", "Ni -4.90 4.24 5.01", "Ni -3.67 3.52 7.00", "Ni -2.45 1.41 1.00 held", "Ni -1.23 0.71 3.00 held", "Ni -6.13 6.36 5.03", "Ni -4.93 5.56 7.05", "Ni -3.68 3.54 1.00 held", "Ni -2.45 2.83 3.00 held", "Ni -1.21 2.11 5.02", "Ni -4.91 1.45 7.09", "Ni -4.90 5.66 1.00 held", "Ni -3.68 4.95 3.00 held", "Ni -2.45 4.25 5.02", "Ni -1.24 3.54 6.99", "C -2.48 -5.65 8.23", "C -1.35 -6.33 8.56", "C -0.67 -6.70 9.85", "C -0.03 -5.50 10.57", "C -1.00 -4.65 11.37", "F -1.89 -3.97 10.55", "F -1.76 -5.46 12.19", "C -0.26 -3.59 12.25", "F 0.30 -2.68 11.38", "F 0.74 -4.24 12.92", "C -1.12 -2.82 13.31", "F -2.11 -2.15 12.64", "F -1.67 -3.73 14.15", "C -0.32 -1.78 14.17", "F 0.70 -2.44 14.79", "F 0.19 -0.83 13.33", "C -1.17 -1.05 15.28", "F -1.70 -2.00 16.11", "F -2.17 -0.36 14.66", "C -0.35 -0.04 16.17", "F 0.64 -0.73 16.81", "F 0.20 0.90 15.36", "C -1.20 0.70 17.26", "F -2.20 1.40 16.65", "F -1.74 -0.22 18.11", "C -0.41 1.72 18.15", "F 0.56 1.11 18.86", "F 0.14 2.70 17.40", "F -1.28 2.28 19.02", "H 0.12 -7.44 9.67", "H -1.41 -7.20 10.50", "H 0.72 -5.88 11.28", "H 0.50 -4.85 9.85"]}, "run_times": ["rev-vdW-DF2 relaxation of a molecule in VASP, with the learned potential PET-MAD-S choosing the steps (34 atoms): 715 s on 32 vCPUs (AMD EPYC).", "single points of a molecule in VASP, in rev-vdW-DF2, optB88-vdW, BEEF-vdW (34 atoms): 3,075 s on 32 vCPUs (AMD EPYC).", "single points of a molecule in VASP, in r²SCAN+rVV10 (34 atoms): 609 s on 32 vCPUs (AMD EPYC).", "single points of a molecule in VASP, in rev-vdW-DF2, optB88-vdW (34 atoms): 1,267 s on 32 vCPUs (AMD EPYC).", "rev-vdW-DF2 relaxation of a molecule in VASP, with the learned potential PET-MAD-S choosing the steps (2 atoms): 160 s on 8 vCPUs (AMD EPYC).", "single points of a molecule in VASP, in rev-vdW-DF2, optB88-vdW, BEEF-vdW (2 atoms): 206 s on 8 vCPUs (AMD EPYC).", "single points of a molecule in VASP, in r²SCAN+rVV10 (2 atoms): 183 s on 8 vCPUs (AMD EPYC).", "search over packings with the learned potential PET-MAD-S and D3, 3 runs (57 to 65 atoms): 365 to 517 s each on 16 vCPUs (AMD EPYC, Intel Xeon).", "rev-vdW-DF2 relaxation in VASP, with the learned potential PET-MAD-S choosing the steps, 10 runs (57 to 65 atoms): 4,595 to 32,778 s each on 32 vCPUs (AMD EPYC).", "rev-vdW-DF2 relaxation in VASP, with the learned potential PET-MAD-S choosing the steps, 8 runs (24 to 32 atoms): 1,903 to 4,320 s each on 16 vCPUs (AMD EPYC).", "single points in VASP, in rev-vdW-DF2, optB88-vdW, BEEF-vdW, with spin, 10 runs (24 to 65 atoms): 3,280 to 16,509 s each on 32 vCPUs (AMD EPYC, Intel Xeon).", "single points in VASP, in r²SCAN+rVV10, with spin, 6 runs (24 to 65 atoms): 6,404 to 36,326 s each on 32 vCPUs (AMD EPYC)."]}